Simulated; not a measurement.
{"formula": "Zr2Rh3Sn2", "space_group": "R3m", "property": "Bader charges", "method": {"name": "r²SCAN, with Bader's analysis of the density", "program": "our DFT code", "known_error": "In our tests on over 100 crystals, our DFT code's and VASP's mean charges of an element differed by 0.01 e in the median, and by about 0.3 e at most, in perchlorates, where our DFT code's match a calculation with all the electrons."}, "notes": ["Sites are numbered by element in the order of the structure's list, and are given only where an element's atoms differ by 0.05 e or more.", "A Bader charge is not an oxidation state: in a salt it's usually smaller, and in an alloy it also counts how the atoms share the space.", "Our own script averages the atoms' charges, and gives any maximum of the density on a bond between two like atoms of a non-metal or metalloid to those atoms.", "Electrons between the atoms, as in an electride, count as an atom's unless the density has a maximum there.", "The values leave out spin–orbit coupling.", "The remaining notes are on the crystal's structure and ground state.", "The magnetic orders were compared without spin–orbit coupling, which is strong on Rh, and can change which is lowest.", "r²SCAN can give a metal moments that are too large, or that the real one lacks, and can choose the wrong order."], "structure": {"cell": {"a": 4.525, "c": 22.132}, "sites": [["Zr", "3a", 0, 0, 0], ["Zr", "3a", 0, 0, 0.4926], ["Rh", "3a", 0, 0, 0.1231], ["Rh", "3a", 0, 0, 0.6196], ["Rh", "3a", 0, 0, 0.8726], ["Sn", "3a", 0, 0, 0.2503], ["Sn", "3a", 0, 0, 0.7438]], "relaxed_in": "r²SCAN", "starting_structure": "a guess, made by putting other elements into another crystal's structure, and relaxing or resizing it with learned potentials"}, "values": {"mean_charges_e": {"Zr": 1.67, "Rh": -1.18, "Sn": 0.09}, "charges_of_unlike_sites_e": {"Rh1": -1.35, "Rh2": -1.29, "Rh3": -0.89, "Sn1": 0.25, "Sn2": -0.06}, "mean_basin_volumes_Å3": {"Zr": 14.0, "Rh": 20.3, "Sn": 20.9}}, "ground_state": {"method": "r²SCAN", "program": "our DFT code", "energy_above_hull_meV_per_atom": 0, "magnetic_order": "ferromagnetic"}, "run_times": {"this_property": ["Our DFT code, r²SCAN single point with Bader charges (7 atoms, 864 k-points, spin-polarised): 29 s on 16 vCPUs (AMD EPYC)."]}}